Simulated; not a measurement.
{"property": "binding of a point defect to a dislocation", "host": "Au", "host_structure": "fcc", "dislocation": "1/2⟨110⟩ edge dislocation", "burgers_vector": "1/2⟨110⟩, 2.89 Å long", "line": "⟨112⟩", "glide_plane": "{111}", "defect": "P in place of Au", "series": ["Substitutes for Au, and its vacancy, at the 1/2⟨110⟩ edge dislocation in Au, by defect", "P in place of Au at the dislocations of Au, by dislocation", "Substitutional P at the 1/2⟨110⟩ edge dislocation in fcc elements, by host"], "definition": "The defect's energy in the perfect crystal less that at its best place found at the core, each over the same cell without it, so that a positive value means attraction. The defect is defined by the atoms added and removed, and may take any shape.", "cell": "A periodic cell of 744 atoms, 10.0 Å long along the line, has two straight dislocations of opposite sign. Each lies 26 Å from the nearest other, and the cell was strained to cancel its mean normal stresses across the line, which leaves shear stresses of up to 0.5 GPa. Like dislocations repeat every 45 Å on a glide plane, which makes a split or spread core narrower than a lone one. One dislocation takes the defect.", "method": "Plane-wave PAW DFT in our DFT code, at 0 K, with no vibrations or spin–orbit coupling. Every run has a cutoff of 330 eV (the middle of its fade, and below the program's default for many elements), with our DFT code's larger frozen core for Au, and Gaussian smearing of 0.25 eV. PBEsol relaxed the structures, at its own lattice. The values in r²SCAN and RPBE are single points on those, scaled to each one's own volume. Each supercell's energy follows our DFT code's search for lower electronic states, magnetic ones included. The reference is a perfect supercell of 288 atoms with the same length along the line. Forces are under 0.02 eV/Å, with the atoms over 12 Å across the line from the defect held, on a 1×1×2 k-mesh that is shifted by a quarter step. Half-shifted meshes of 2×2×6 and 3×3×6 in the two cells, run from the same moments with no new search, change PBEsol's binding by +0.03 eV, which is added to each method's value. They also decide between places within 0.08 eV.", "search": "At the core the learned potential PET-MAD made 38 relaxations, from unlike sites and from random leaps. DFT relaxed 4 structures: the lowest of those and some sites picked for their strain or bonding. The perfect crystal was searched likewise, with 3 in DFT.", "known_errors": "This kind of calculation narrowly missed its check against measurements. r²SCAN gave 9 of 13 bindings within a factor of 1.5 (median error 18%), while H in Al, N in Fe, O in Ta and Ag in Al were 36 to 70% too weak. Differences between like cases had 13 of 16 signs right, but a median error of 53%, where 50% was allowed. That covers only the hosts Al, Fe, Ni, Cu, Ag, Ta and W. In a test with embedded-atom potentials, this cell bound a vacancy 16% more strongly in Al and 26% more strongly in Cu than a cell over twice as wide. In 5 DFT repeats, a line at least half as long again changed the binding by 0.015 eV (3%) on average. In 11 random cases, a search twice as wide and from another seed changed none by over 0.03 eV (3%). On nine bindings in Al, Cu, Mo and W, eight of them in smaller cells, r²SCAN in VASP differed by 0.012 eV (2%) on average, and by at most 0.035 eV (9%). On 27 in Al, Nb and Ta it differed by 0.029 eV (4%) on average, and most for Fe, whose moments differed too: by 0.12 eV (14%) in Ta, and by 0.23 eV in Nb, where our DFT code found no binding. In 58 tests of r²SCAN, PBEsol and RPBE on small cells, these settings gave forces within 0.5% of those at 600 eV with the default cores.", "doubts": ["Some of these results are doubtful; see the notes after them."], "binding_energy_eV": {"PBEsol": 0.32, "r²SCAN": 0.37, "RPBE": 0.32}, "agreement": "All find attraction. They span 0.05 eV, or 15% of their mean size.", "by_place": {"about": "PBEsol's binding at each unlike place that it relaxed, on the relaxations' mesh, plus the finer meshes' change of the best place's binding. So the other rows can be 0.1 eV off.", "columns": ["x from the core's middle (Å)", "y", "the clean site's volume (% over the crystal's)", "nearest atoms", "binding (eV)"], "rows": [[-4.0, -0.5, -1.4, "7 Au at 2.47–2.90 Å", 0.32], [-5.4, -0.4, -1.3, "7 Au at 2.47–2.94 Å", 0.3], [-4.6, 1.6, 5.3, "6 Au at 2.48–3.07 Å", 0.22], [15.1, 0.0, 0.0, "9 Au at 2.52–3.14 Å", 0.0, "between the dislocations"]]}, "structures_in_PBEsol": {"about": "Of the main states. Atoms are given in Å from the guest, with z along the line, and at the core y normal to {111}. The crystal's nearest neighbours are 2.89 Å apart. A Löwdin charge depends on its basis, and suits only a comparison of the two places.", "clean_core": {"atoms_unlike_the_crystal's_by_common_neighbour_analysis_in_5.00_ang_of_line": {"hcp": 10, "other": 9}}, "at_the_core": {"ang_from_the_core's_middle": 4.1, "side": "the extra half-plane's (compressed)", "clean_site's_Voronoi_volume_percent_over_the_crystal's": -1.4, "nearest_atoms": "7 Au at 2.47–2.90 Å", "ang_off_its_site": 0.43, "host_atoms_that_moved_over_0.3_bonds": 0, "Lowdin_charge_e": -0.59, "moment_added_to_the_cell_muB": 0.0, "atoms": ["P 0.00 0.00 0.00", "Au 0.89 2.01 -1.12", "Au -0.74 1.95 1.37", "Au 2.55 -0.36 -0.09", "Au -1.43 -0.37 -2.20", "Au 1.16 -0.37 2.40", "Au -2.76 -0.31 0.30", "Au 1.29 -0.40 -2.57", "Au 1.17 -2.79 -0.69", "Au -1.54 -0.41 2.76", "Au -1.61 -2.77 -0.60", "Au -2.35 2.09 -1.21", "Au -0.22 -2.82 1.84", "Au 2.53 2.01 1.50", "Au 2.58 -2.80 1.76", "Au -0.73 2.00 -3.62", "Au -0.21 -2.80 -3.15", "Au -0.64 4.25 -0.37"]}, "in_the_perfect_crystal": {"nearest_atoms": "11 Au at 2.56–3.19 Å", "ang_off_its_site": 0.44, "host_atoms_that_moved_over_0.3_bonds": 0, "Lowdin_charge_e": -0.57, "moment_added_to_the_cell_muB": 0.0, "atoms": ["P 0.00 0.00 0.00", "Au -1.17 0.17 2.27", "Au 0.29 -2.20 1.39", "Au -2.60 0.16 -0.27", "Au -1.14 -2.18 -1.10", "Au 1.73 0.18 2.19", "Au -1.13 2.50 0.54", "Au -1.13 0.18 -2.75", "Au 1.74 -2.16 -1.11", "Au 1.73 2.51 0.54", "Au 3.16 0.17 -0.29", "Au 0.30 2.51 -1.95", "Au 1.73 0.18 -2.76", "Au -2.62 -2.21 1.41", "Au 0.29 2.53 3.06", "Au 3.19 -2.18 1.38", "Au -2.59 2.52 -1.95", "Au 0.30 -2.18 -3.60"]}}, "notes_on_the_results": {"doubts": ["The other methods borrow the main one's correction for the k-mesh. For this guest their difference from it changes between perfect supercells, so their bindings may be a tenth or more off."]}, "run_times": ["PBEsol relaxation of the host alone in the dipole's cell, with a search for lower electronic states, in our DFT code (744 atoms): 308 s on one H100.", "a search of a defect's sites and shapes, with the learned potential PET-MAD, 2 runs (288 to 744 atoms): 135 to 367 s each on 16 vCPUs (AMD EPYC 9755).", "PBEsol relaxation of the defect in the dipole's cell, with a search for lower electronic states, in our DFT code, 4 runs (744 atoms): 241 to 255 s each on one H100.", "PBEsol single point of the host alone in the dipole's cell, on a finer mesh, in our DFT code (744 atoms): 249 s on one H100.", "PBEsol single point of the defect in the dipole's cell, on a finer mesh, in our DFT code, 2 runs (744 atoms): 151 to 153 s each on one H100.", "r²SCAN single point of the defect in the dipole's cell, with a search for lower electronic states, in our DFT code (744 atoms): 335 s on one H100.", "r²SCAN single point of the host alone in the dipole's cell, with a search for lower electronic states, in our DFT code (744 atoms): 338 s on one H100.", "RPBE single point of the defect in the dipole's cell, with a search for lower electronic states, in our DFT code (744 atoms): 204 s on one H100.", "RPBE single point of the host alone in the dipole's cell, with a search for lower electronic states, in our DFT code (744 atoms): 200 s on one H100.", "PBEsol relaxation of the host alone in the perfect supercell, with a search for lower electronic states, in our DFT code (288 atoms): 30 s on one H100.", "PBEsol relaxation of the defect in the perfect supercell, with a search for lower electronic states, in our DFT code, 3 runs (288 atoms): 35 to 38 s each on one H100.", "PBEsol single point of the host alone in the perfect supercell, on a finer mesh, in our DFT code (288 atoms): 30 s on one H100.", "PBEsol single point of the defect in the perfect supercell, on a finer mesh, in our DFT code (288 atoms): 33 s on one H100.", "r²SCAN single point of the defect in the perfect supercell, with a search for lower electronic states, in our DFT code (288 atoms): 43 s on one H100.", "r²SCAN single point of the host alone in the perfect supercell, with a search for lower electronic states, in our DFT code (288 atoms): 42 s on one H100.", "RPBE single point of the defect in the perfect supercell, with a search for lower electronic states, in our DFT code (288 atoms): 28 s on one H100.", "RPBE single point of the host alone in the perfect supercell, with a search for lower electronic states, in our DFT code (288 atoms): 31 s on one H100."]}